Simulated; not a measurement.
{"title": "Ordered monolayers of R–OH (R = phenyl) on bare Al(111)", "method": "Plane-wave PAW DFT in VASP 6.6.1, at 0 K with no vibrations. rev-vdW-DF2 relaxed the structures, and r²SCAN+rVV10, optB88-vdW and BEEF-vdW are single points on those. The three vdW-DFs use VASP's recommended PAW datasets at 500 eV, and r²SCAN+rVV10 harder ones at 600 eV. The single points have real-space projectors, a dipole correction and on a metal a finer mesh of k-points than the relaxations. Smearing is Gaussian, of 0.15 eV on a metal and otherwise 0.03, and energies are extrapolated to none. At each density, rigid molecules with extended chains were packed from random starts, the learned potential PET-MAD-S with D3 relaxed and varied the best of those, and DFT relaxed the lowest few. The free molecule is the lowest of up to four conformers, with its chain extended.", "known_errors": "This kind of calculation missed our marks against measured monolayers, each of which was compared at its measured density, or else at the one with the lowest energy per molecule. For 33 layers the change of work function was off by 0.5 to 0.6 eV (69 to 87%, by the functional), mostly too negative, which is about as poor as guessing one value. Only 8 of those were measured from a clean face, and there rev-vdW-DF2 was off by 0.4 eV (56%). The tilts of 22 were off by 23° (109%), mostly too large. The thicknesses of 13 were off by 18%, and the densities of 18 by 19%, both mostly too small. The energies are unchecked. A second, harder search of 55 random layers found a packing over 0.1 eV lower for 3 of them, by up to 0.3 eV (16%). It moved their changes of work function, which depend strongly on the packing, by about 0.14 eV (12%) on average, and by up to 1.6 eV. Finer k-points moved 16 layers' energies by at most 0.02 eV (0.3% on average). The layer is a perfect crystal with at most three molecules in its cell, on a flat face. So small a cell can space the heads unevenly, which overstates a layer's crowding. A real layer has disordered chains, domains and pinholes, and may rebuild the face, as thiolates do on Cu, Ag and Au by binding adatoms. The search started from the stated form of the head, with acidic protons free to move, so another form may be lower. No barrier to forming the layer, or to its falling apart, was calculated. The energies leave out the entropy that a gas loses on binding, and any solvent, so they don't by themselves say which density forms. ", "face": {"name": "bare Al(111)", "made": "The slab was cut from the bulk crystal, with 4 atomic layers. The lowest 2 are held at the bulk's places. It keeps the lattice constants of r²SCAN+rVV10, and was relaxed again in each layer's own cell.", "known_error": "This slab is thin: in single points with six more planes, three layers bound 0.05 to 0.14 eV (3 to 4%) more weakly, and their changes of work function were up to 0.1 eV (8%) more negative."}, "molecule": {"formula": "C₆H₆O", "smiles": "Oc1ccccc1", "R": "phenyl"}, "equation": "R–OH → RO* + ½ H₂", "notation": "* marks what is on the face, and a negative energy is downhill from the clean face and the gas. A tilt is from the face's normal, and the thickness runs from the clean face's highest atom to each molecule's highest, both other than H, and is averaged over the cell's molecules. The change of work function is that of the vacuum level over the face, against that under the slab.", "layers": [{"molecules_per_nm²": 4.84, "area_per_molecule_Å²": 20.7, "molecules_in_the_cell": 2, "k_points": "6×8", "energy_of_the_equation_per_molecule_eV": {"rev-vdW-DF2": -1.44, "r²SCAN+rVV10": -1.41, "optB88-vdW": -1.69, "BEEF-vdW": -1.2}, "energy_per_area_in_rev-vdW-DF2_eV_per_nm²": -7.0, "change_of_work_function_eV": {"rev-vdW-DF2": -0.27, "r²SCAN+rVV10": -0.28, "optB88-vdW": -0.23, "BEEF-vdW": -0.17}, "work_function_of_the_clean_slab_eV": {"rev-vdW-DF2": 4.24, "r²SCAN+rVV10": 4.16, "optB88-vdW": 4.21, "BEEF-vdW": 4.28}, "tilt_of_each_tail_degrees": [25, 13], "thickness_Å": 5.7, "each_molecule's_bonds_to_the_face_Å": ["O–Al 1.76", "O–Al 1.93, O–Al 1.93"], "packings_relaxed_with_the_potential": 59, "DFT's_other_packings_above_it_eV_per_molecule": [0.03, 0.04]}, {"molecules_per_nm²": 4.15, "area_per_molecule_Å²": 24.1, "molecules_in_the_cell": 2, "k_points": "4×9", "energy_of_the_equation_per_molecule_eV": {"rev-vdW-DF2": -1.38, "r²SCAN+rVV10": -1.31, "optB88-vdW": -1.62, "BEEF-vdW": -1.21}, "energy_per_area_in_rev-vdW-DF2_eV_per_nm²": -5.7, "change_of_work_function_eV": {"rev-vdW-DF2": -0.26, "r²SCAN+rVV10": -0.26, "optB88-vdW": -0.22, "BEEF-vdW": -0.16}, "work_function_of_the_clean_slab_eV": {"rev-vdW-DF2": 4.23, "r²SCAN+rVV10": 4.15, "optB88-vdW": 4.21, "BEEF-vdW": 4.27}, "tilt_of_each_tail_degrees": [29, 5], "thickness_Å": 5.8, "each_molecule's_bonds_to_the_face_Å": ["O–Al 1.75", "O–Al 1.93, O–Al 1.96"], "packings_relaxed_with_the_potential": 51, "DFT's_other_packings_above_it_eV_per_molecule": [0.03, 0.06]}, {"molecules_per_nm²": 3.63, "area_per_molecule_Å²": 27.6, "molecules_in_the_cell": 1, "k_points": "7×8", "energy_of_the_equation_per_molecule_eV": {"rev-vdW-DF2": -1.36, "r²SCAN+rVV10": -1.32, "optB88-vdW": -1.59, "BEEF-vdW": -1.18}, "energy_per_area_in_rev-vdW-DF2_eV_per_nm²": -4.9, "change_of_work_function_eV": {"rev-vdW-DF2": 0.43, "r²SCAN+rVV10": 0.46, "optB88-vdW": 0.48, "BEEF-vdW": 0.54}, "work_function_of_the_clean_slab_eV": {"rev-vdW-DF2": 4.25, "r²SCAN+rVV10": 4.17, "optB88-vdW": 4.23, "BEEF-vdW": 4.29}, "tilt_of_each_tail_degrees": [46], "thickness_Å": 4.9, "each_molecule's_bonds_to_the_face_Å": ["O–Al 1.77"], "packings_relaxed_with_the_potential": 51, "DFT's_other_packings_above_it_eV_per_molecule": [0.02, 0.04]}], "between_the_densities": {"molecules_per_nm²_with_the_lowest_energy_per_molecule": {"rev-vdW-DF2": 4.84, "r²SCAN+rVV10": 4.84, "optB88-vdW": 4.84, "BEEF-vdW": 4.15}, "one_density_is_within_0.05_eV_of_the_lowest_in_every_method": true, "energy_of_each_added_molecule_eV": {"from 3.63 to 4.15 per nm²": {"rev-vdW-DF2": -1.5, "r²SCAN+rVV10": -1.2, "optB88-vdW": -1.8, "BEEF-vdW": -1.4}, "from 4.15 to 4.84 per nm²": {"rev-vdW-DF2": -1.8, "r²SCAN+rVV10": -2.0, "optB88-vdW": -2.1, "BEEF-vdW": -1.1}}, "note": "An added molecule's energy is a small difference between two layers, which magnifies their errors several times."}, "structure_of_one_layer": {"molecules_per_nm²": 4.15, "cell_Å": [[-9.871, -2.442, 0.0], [0.0, -4.885, 0.0], [0.0, 0.0, 30.0]], "atoms_Å": ["Al -2.82 -3.26 1.00 held", "Al -1.41 -4.07 3.30 held", "Al -0.01 -0.02 5.76", "Al -8.36 -3.40 7.94", "Al 0.00 -3.26 1.00 held", "Al -8.46 -6.51 3.30 held", "Al -7.04 -2.47 5.61", "Al -5.67 -3.28 8.67", "Al -1.41 -0.81 1.00 held", "Al 0.00 -1.63 3.30 held", "Al -8.47 -4.92 5.62", "Al -7.03 -5.78 7.95", "Al -7.05 -5.70 1.00 held", "Al -5.64 -1.63 3.30 held", "Al -4.26 -2.43 5.60", "Al -2.98 -3.20 7.86", "Al -8.46 -3.26 1.00 held", "Al -7.05 -4.07 3.30 held", "Al -5.62 -4.85 5.64", "Al -4.26 -5.67 7.95", "Al -5.64 -3.26 1.00 held", "Al -4.23 -4.07 3.30 held", "Al -2.79 -4.91 5.64", "Al -1.39 -0.96 8.08", "Al -4.23 -5.70 1.00 held", "Al -2.82 -1.63 3.30 held", "Al -1.40 -2.48 5.60", "Al 0.01 -3.31 8.14", "O -5.43 -3.36 10.40", "C -5.59 -2.68 11.55", "C -6.49 -1.60 11.67", "C -6.64 -0.94 12.89", "C -5.92 -1.34 14.01", "C -5.02 -2.41 13.89", "C -4.85 -3.07 12.67", "H -7.07 -1.29 10.79", "H -7.32 -0.09 12.95", "H -6.04 -0.82 14.96", "H -4.45 -2.74 14.76", "H -4.16 -3.90 12.57", "O -10.74 -2.09 9.39", "C -10.88 -2.07 10.78", "C -11.76 -2.97 11.40", "C -11.88 -2.96 12.79", "C -11.14 -2.06 13.55", "C -10.28 -1.16 12.93", "C -10.14 -1.17 11.54", "H -12.35 -3.67 10.80", "H -12.57 -3.66 13.26", "H -11.25 -2.05 14.64", "H -9.70 -0.45 13.52", "H -9.46 -0.47 11.04"]}, "run_times": ["rev-vdW-DF2 relaxation of a molecule in VASP, with the learned potential PET-MAD-S choosing the steps (13 atoms): 161 s on 32 vCPUs (AMD EPYC).", "single points of a molecule in VASP, in rev-vdW-DF2, optB88-vdW, BEEF-vdW (13 atoms): 359 s on 32 vCPUs (AMD EPYC).", "single points of a molecule in VASP, in r²SCAN+rVV10 (13 atoms): 249 s on 32 vCPUs (AMD EPYC).", "rev-vdW-DF2 relaxation of a molecule in VASP, with the learned potential PET-MAD-S choosing the steps (2 atoms): 160 s on 8 vCPUs (AMD EPYC).", "single points of a molecule in VASP, in rev-vdW-DF2, optB88-vdW, BEEF-vdW (2 atoms): 206 s on 8 vCPUs (AMD EPYC).", "single points of a molecule in VASP, in r²SCAN+rVV10 (2 atoms): 183 s on 8 vCPUs (AMD EPYC).", "search over packings with the learned potential PET-MAD-S and D3, 2 runs (48 to 52 atoms): 171 to 204 s each on 32 vCPUs (AMD EPYC).", "rev-vdW-DF2 relaxation in VASP, with the learned potential PET-MAD-S choosing the steps, 14 runs (16 to 48 atoms): 211 to 982 s each on 16 vCPUs (AMD EPYC, Intel Xeon).", "single points in VASP, in rev-vdW-DF2, optB88-vdW, BEEF-vdW, 8 runs (16 to 48 atoms): 315 to 906 s each on 16 vCPUs (AMD EPYC, Intel Xeon).", "single points in VASP, in r²SCAN+rVV10, 6 runs (16 to 52 atoms): 434 to 2,304 s each on 32 vCPUs (AMD EPYC, Intel Xeon).", "single points in VASP, in rev-vdW-DF2, with spin, 2 runs (28 to 48 atoms): 258 to 284 s each on 16 vCPUs (AMD EPYC).", "rev-vdW-DF2 relaxation in VASP, with the learned potential PET-MAD-S choosing the steps, 3 runs (52 atoms): 661 to 845 s each on 32 vCPUs (AMD EPYC, Intel Xeon).", "single points in VASP, in rev-vdW-DF2, optB88-vdW, BEEF-vdW, 2 runs (52 atoms): 886 to 985 s each on 32 vCPUs (AMD EPYC).", "single points in VASP, in rev-vdW-DF2, with spin (52 atoms): 358 s on 32 vCPUs (Intel Xeon).", "search over packings with the learned potential PET-MAD-S and D3 (28 atoms): 134 s on 16 vCPUs (AMD EPYC)."]}